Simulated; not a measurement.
{"series": "Wet etching by H₂O₂ with F⁻, as an oxidant, with 3 further water molecules: Si(GeH₃)–GeH₃, with H or OH on the centre", "what_changes": "the number of OH groups on the centre", "about": "These values are gathered from the members' own records, and the series may have further members that aren't given here. A pair of members is compared in the methods that have both. The methods disagree on it if two put it in opposite orders, each by more than any stated margin, and it's otherwise too close to tell if one is within that margin. Signs are counted likewise. A percentage is null where the mean size is within the margin. Agreement between methods doesn't show that they're right.", "quantities": [{"quantity": "the free-energy barrier at 25 °C, in kJ/mol, as the largest rise from the separate reactants, their complex or an intermediate", "methods_and_checks": ["Each cluster is a free molecule, whose name gives the bond that breaks after a dash, or as atoms 1 and 2 of its SMILES, and one step's rate isn't a film's etch rate. The functionals' values are def2-TZVPD single points by PySCF 2.15.1, in SMD water unless another continuum is named, on B3LYP-D4's structures, which a learned potential proposed, and with B3LYP-D4's vibrations. Any CCSD(T) is Psi4 1.11's DLPNO, with MP2's correction to the basis limit and ωB97M-V's solvation. The separate reactants are the cluster alone, and the etchant with its waters, each at 1 mol/L but for water, which is pure. Every method's barrier is along the path whose top is the lowest found by ωB97M-V, though it may start from a minimum beside that path, and every method's highest free energy is on that same path, which needn't be the lowest by the other methods. These calculations missed their check against measurements. ωB97M-V's barriers are 13 kJ/mol (17%) off on average for molecules in water, and order 49 of 53 clearly different pairs rightly, but its differences are about as far off as the measured ones are large. Against films' etch rates it's 27 kJ/mol (30%) off for Si, Ge and their compounds, and 44 (54%) too low for metals' oxides. It orders only 24 of 35 clear pairs of films rightly, and wrongly makes nitride faster than silica in dilute HF, and Ge slower than Si in H₂O₂.", "In our oxidations by peroxides, ωB97M-V is on average 14 kJ/mol (about 12% of the barrier) above CCSD(T) at 100 highest saddles whose O–O is over 1.7 Å, by up to 49, but on average level with it at 292 shorter ones. So a barrier with a long O–O is probably too high, and its choice between two mechanisms with unlike O–O lengths is unreliable.", "The products' complex is the lowest oxidised form that was found, which may lie further steps beyond the last saddle.", "The etchant's parts start together, and the cost of bringing them together from a dilute bath is left out."], "members": [{"member": "SiH₂(GeH₃)–GeH₃", "note": "Oxidation in several steps. Its zero leaves out the coming together of F⁻ and H₂O₂ from a dilute bath, whose free energy is −6 kJ/mol by ωB97M-V at 1 mol/L, from three waters round each.", "ωB97M-V": 124.3, "PBE0-D3(BJ)": 108.8, "r²SCAN-D4": 82.5, "LC-ωPBE-D3(BJ)": 149.0, "ωB97M-V in C-PCM": 107.1}, {"member": "SiH(GeH₃)(OH)–GeH₃", "note": "Oxidation in several steps. Its zero leaves out the coming together of F⁻ and H₂O₂ from a dilute bath, whose free energy is −6 kJ/mol by ωB97M-V at 1 mol/L, from three waters round each.", "ωB97M-V": 84.4, "PBE0-D3(BJ)": 73.8, "r²SCAN-D4": 63.5, "LC-ωPBE-D3(BJ)": 108.0, "ωB97M-V in C-PCM": 70.2}, {"member": "Si(GeH₃)(OH)₂–GeH₃", "note": "Oxidation in several steps. Its zero leaves out the coming together of F⁻ and H₂O₂ from a dilute bath, whose free energy is −6 kJ/mol by ωB97M-V at 1 mol/L, from three waters round each. Its record lists a doubt.", "ωB97M-V": 66.1, "PBE0-D3(BJ)": 61.9, "r²SCAN-D4": 42.0, "LC-ωPBE-D3(BJ)": 110.8, "ωB97M-V in C-PCM": 52.5}], "agreement": {"margin": 4.0, "all methods": {"on_each_member's_sign": {"agree": 3, "disagree": 0}, "on_each_pair's_order": {"agree": 2, "disagree": 0, "too_close_to_tell": 1}}, "PBE0-D3(BJ) against ωB97M-V": {"on_each_member's_sign": {"agree": 3, "disagree": 0}, "on_each_pair's_order": {"agree": 3, "disagree": 0}, "mean_difference": -10.1, "mean_absolute_difference_as_percent_of_the_mean_size": 11.0, "mean_absolute_difference_in_changes_between_members_as_percent_of_their_mean_size": 19.4}, "r²SCAN-D4 against ωB97M-V": {"on_each_member's_sign": {"agree": 3, "disagree": 0}, "on_each_pair's_order": {"agree": 3, "disagree": 0}, "mean_difference": -28.9, "mean_absolute_difference_as_percent_of_the_mean_size": 31.6, "mean_absolute_difference_in_changes_between_members_as_percent_of_their_mean_size": 35.9}, "LC-ωPBE-D3(BJ) against ωB97M-V": {"on_each_member's_sign": {"agree": 3, "disagree": 0}, "on_each_pair's_order": {"agree": 2, "disagree": 0, "too_close_to_tell": 1}, "mean_difference": 31.0, "mean_absolute_difference_as_percent_of_the_mean_size": 33.8, "mean_absolute_difference_in_changes_between_members_as_percent_of_their_mean_size": 36.3}, "ωB97M-V in C-PCM against ωB97M-V": {"on_each_member's_sign": {"agree": 3, "disagree": 0}, "on_each_pair's_order": {"agree": 3, "disagree": 0}, "mean_difference": -15.0, "mean_absolute_difference_as_percent_of_the_mean_size": 16.4, "mean_absolute_difference_in_changes_between_members_as_percent_of_their_mean_size": 6.2}}}, {"quantity": "the path's highest free energy above the separate reactants at 25 °C, in kJ/mol", "methods_and_checks": ["Each cluster is a free molecule, whose name gives the bond that breaks after a dash, or as atoms 1 and 2 of its SMILES, and one step's rate isn't a film's etch rate. The functionals' values are def2-TZVPD single points by PySCF 2.15.1, in SMD water unless another continuum is named, on B3LYP-D4's structures, which a learned potential proposed, and with B3LYP-D4's vibrations. Any CCSD(T) is Psi4 1.11's DLPNO, with MP2's correction to the basis limit and ωB97M-V's solvation. The separate reactants are the cluster alone, and the etchant with its waters, each at 1 mol/L but for water, which is pure. Every method's barrier is along the path whose top is the lowest found by ωB97M-V, though it may start from a minimum beside that path, and every method's highest free energy is on that same path, which needn't be the lowest by the other methods. These calculations missed their check against measurements. ωB97M-V's barriers are 13 kJ/mol (17%) off on average for molecules in water, and order 49 of 53 clearly different pairs rightly, but its differences are about as far off as the measured ones are large. Against films' etch rates it's 27 kJ/mol (30%) off for Si, Ge and their compounds, and 44 (54%) too low for metals' oxides. It orders only 24 of 35 clear pairs of films rightly, and wrongly makes nitride faster than silica in dilute HF, and Ge slower than Si in H₂O₂.", "In our oxidations by peroxides, ωB97M-V is on average 14 kJ/mol (about 12% of the barrier) above CCSD(T) at 100 highest saddles whose O–O is over 1.7 Å, by up to 49, but on average level with it at 292 shorter ones. So a barrier with a long O–O is probably too high, and its choice between two mechanisms with unlike O–O lengths is unreliable.", "The products' complex is the lowest oxidised form that was found, which may lie further steps beyond the last saddle.", "The etchant's parts start together, and the cost of bringing them together from a dilute bath is left out."], "members": [{"member": "SiH₂(GeH₃)–GeH₃", "ωB97M-V": 124.3, "PBE0-D3(BJ)": 108.8, "r²SCAN-D4": 82.5, "LC-ωPBE-D3(BJ)": 149.0, "ωB97M-V in C-PCM": 107.1}, {"member": "SiH(GeH₃)(OH)–GeH₃", "ωB97M-V": 84.4, "PBE0-D3(BJ)": 73.8, "r²SCAN-D4": 63.5, "LC-ωPBE-D3(BJ)": 108.0, "ωB97M-V in C-PCM": 70.2}, {"member": "Si(GeH₃)(OH)₂–GeH₃", "ωB97M-V": 66.1, "PBE0-D3(BJ)": 61.9, "r²SCAN-D4": 42.0, "LC-ωPBE-D3(BJ)": 110.8, "ωB97M-V in C-PCM": 52.5}], "agreement": {"margin": 4.0, "all methods": {"on_each_member's_sign": {"agree": 3, "disagree": 0}, "on_each_pair's_order": {"agree": 2, "disagree": 0, "too_close_to_tell": 1}}, "PBE0-D3(BJ) against ωB97M-V": {"on_each_member's_sign": {"agree": 3, "disagree": 0}, "on_each_pair's_order": {"agree": 3, "disagree": 0}, "mean_difference": -10.1, "mean_absolute_difference_as_percent_of_the_mean_size": 11.0, "mean_absolute_difference_in_changes_between_members_as_percent_of_their_mean_size": 19.4}, "r²SCAN-D4 against ωB97M-V": {"on_each_member's_sign": {"agree": 3, "disagree": 0}, "on_each_pair's_order": {"agree": 3, "disagree": 0}, "mean_difference": -28.9, "mean_absolute_difference_as_percent_of_the_mean_size": 31.6, "mean_absolute_difference_in_changes_between_members_as_percent_of_their_mean_size": 35.9}, "LC-ωPBE-D3(BJ) against ωB97M-V": {"on_each_member's_sign": {"agree": 3, "disagree": 0}, "on_each_pair's_order": {"agree": 2, "disagree": 0, "too_close_to_tell": 1}, "mean_difference": 31.0, "mean_absolute_difference_as_percent_of_the_mean_size": 33.8, "mean_absolute_difference_in_changes_between_members_as_percent_of_their_mean_size": 36.3}, "ωB97M-V in C-PCM against ωB97M-V": {"on_each_member's_sign": {"agree": 3, "disagree": 0}, "on_each_pair's_order": {"agree": 3, "disagree": 0}, "mean_difference": -15.0, "mean_absolute_difference_as_percent_of_the_mean_size": 16.4, "mean_absolute_difference_in_changes_between_members_as_percent_of_their_mean_size": 6.2}}}]}